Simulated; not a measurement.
{"formula": "Ba7Hf(BO3)6", "space_group": "R-3", "property": "Bader charges", "method": {"name": "r²SCAN, with Bader's analysis of the density", "program": "our DFT code", "known_error": "In our tests on over 100 crystals, our DFT code's and VASP's mean charges of an element differed by 0.01 e in the median, and by about 0.3 e at most, in perchlorates, where our DFT code's match a calculation with all the electrons."}, "notes": ["Sites are numbered by element in the order of the structure's list, and are given only where an element's atoms differ by 0.05 e or more.", "A Bader charge is not an oxidation state: in a salt it's usually smaller, and in an alloy it also counts how the atoms share the space.", "Our own script averages the atoms' charges, and gives any maximum of the density on a bond between two like atoms of a non-metal or metalloid to those atoms.", "The values leave out spin–orbit coupling.", "The remaining notes are on the crystal's structure and ground state.", "The gap in r²SCAN is typically 20 to 30% too narrow, by our tests."], "structure": {"cell": {"a": 13.14, "c": 9.674}, "sites": [["Ba", "3a", 0, 0, 0], ["Ba", "18f", 0.0392, 0.4669, 0.3082], ["Hf", "3b", 0, 0, 0.5], ["B", "18f", 0.0582, 0.1944, 0.2487], ["O", "18f", 0.0038, 0.2541, 0.2043], ["O", "18f", 0.0373, 0.1483, 0.3847], ["O", "18f", 0.0435, 0.8654, 0.1685]], "relaxed_in": "r²SCAN", "starting_structure": "a guess, made by putting other elements into another crystal's structure, and relaxing or resizing it with learned potentials"}, "values": {"mean_charges_e": {"Ba": 1.63, "Hf": 2.75, "B": 2.39, "O": -1.58}, "charges_of_unlike_sites_e": {"O1": -1.61, "O2": -1.55, "O3": -1.6}, "mean_basin_volumes_Å3": {"Ba": 24.3, "Hf": 9.9, "B": 1.7, "O": 16.2}}, "ground_state": {"method": "r²SCAN", "program": "our DFT code", "energy_above_hull_meV_per_atom": 0, "magnetic_order": "none"}, "run_times": {"this_property": ["Our DFT code, r²SCAN single point with Bader charges (32 atoms, 100 k-points): 20 s on 16 vCPUs (AMD EPYC)."]}}